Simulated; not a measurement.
{"reaction": "SnCl4 + SiH2Cl2 → Sn(SiHCl2)Cl3 + HCl", "what": "Silylation in the gas: the SiHCl2 of SiH2Cl2 takes the place of Cl on Sn, and that leaves with its H.", "about": "One reaction of two uncharged molecules in the gas. The first is a precursor for atomic layer or chemical vapour deposition, a fragment of one or the product of its earlier exchanges, and the other a co-reactant, etchant, by-product or radical that it may meet. Such reactions run where doses overlap, and are only analogues of those on a surface. The reaction was listed by rule, so the same pair may react faster in another way, and its molecules may never have been made. Each is taken as a monomer, though some, such as BH3 and many of Al's, dimerise. Formulas show which atoms are joined, and no multiple bonds.", "method": {"program": "PySCF 2.15.1, in Gaussian basis sets with density fitting. Elements beyond Kr have scalar-relativistic core potentials, and lighter ones no relativity.", "search": "The learned potential OrbMol-v2 searched each molecule's shapes, conformers and spins. It sought the path from random guesses with the bonds half made, and by drawing the free molecules together, and followed each saddle down on both sides. Isomers of one complex are taken to interconvert freely.", "structures": "The lowest few forms of each molecule and the lowest path's saddles were relaxed in ωB97X-D3(BJ), in def2-TZVP with def2-SVP on C and H. So were that path's intermediates, and the reactants' complex and the deepest one where the potential binds them by over 34 kJ/mol, in one whole spin. That functional also gave the harmonic vibrations (by finite differences), the dipoles, the Mayer bond orders and the Hirshfeld charges, whose free atoms are spherical, spin-restricted Hartree–Fock ones.", "energies": "Single points on those structures in def2-TZVPD, with no counterpoise correction. ωB97M-V is the main method, and each molecule has the spin that is lowest in it. Open shells are unrestricted, and so is a singlet saddle, pair's complex or molecule with a partly filled d shell, where ωB97X-D3(BJ) finds that lower. Those states were tested for stability only in that functional, from which the others start. The d⁰ molecules of Cr, Ru and Os were tested too, unless a doubt says otherwise, but are taken as open shells only where all four functionals prefer that by 8 kJ/mol or more, since exact exchange favours it. Other singlet molecules are restricted and untested. r²SCAN has no exact exchange, and usually puts barriers too low. Spin–orbit coupling is left out, but for the levels of free O, OH and halogen atoms, which are from separate first-order PBE0 runs in our DFT code.", "CCSD(T)": "On restricted Hartree–Fock orbitals with a frozen core, in def2-TZVPP, plus MP2's change on going to def2-QZVPP. It isn't extrapolated to a complete basis. Transition metals' outer s and p shells, and the d shells of Ga to Br and In to I, are correlated in these valence bases with no counterpoise correction, which overbinds their saddles and complexes (by up to 26 kJ/mol, or 39%, in a few tests in MP2).", "thermal_terms": "Ideal gases at 1 bar, of rigid rotors with unscaled harmonic vibrations, each in one conformer. The entropy of modes under about 100 cm⁻¹ is damped by Grimme's formula. All the methods share these terms.", "rates": "Transition-state theory from the free reactants over each saddle, with Eckart's tunnelling. That is in series with their meeting, as hard spheres 5 Å across, and with the products' parting, by detailed balance with such a meeting (or for a single product, with its falling apart at kT/h). They're forward rates, in the limit of high pressure, with any complex in a steady state. An error of 10 kJ/mol changes one eightfold at 300 °C. The shared entropies' error can be tenfold too, and isn't in the spread."}, "known_errors": ["Against measurements on small molecules, ωB97M-V missed three of our five marks. Its reaction enthalpies are off by 7 kJ/mol on average (8%) in 27 cases with no transition metal, which passed, and by 20 (24%) in 14 with one, which missed. Its 16 rates of abstraction are off threefold on average, which passed. Its 12 other rates are off twentyfold, and their changes between like cases by 106%, which missed. The worst are its only two of transition metals: Ti(NMe2)4 with NH3 is ten million times too slow, for no known reason, and Fe(CO)4 with H2, which changes spin, 20,000 times too fast. Its 20 activation energies are off by 7 kJ/mol (42%), which missed. In that order CCSD(T), which lacks that Ti case, is off by 6%, 16%, elevenfold, eightfold and 21%. Four more cases have no calculated rate. Nearly all the rates are of silanes and germanes, and none is of Mo, W, Ru, Rh or Ir, nor of an exchange between centres, a silylation, an addition to an oxo or a transfer of O.", "In 47 random cases with a rate, most of them small, a separate search from other random starts gave one over ten times higher in 1 (2%), by 300,000 times, and over ten times lower in 2.", "DFT refines only the potential's lowest saddle for a stage, unless that fails. "], "molecules": {"SnCl4": {"spin": "singlet", "reacting_bonds": ["Sn–Cl 2.28 Å, order 1.04"], "charges_e": ["Sn +0.56"], "dipole_D": 0.02, "symmetry_number": 12}, "SiH2Cl2": {"spin": "singlet", "reacting_bonds": ["H–Si 1.47 Å, order 0.94"], "dipole_D": 1.23, "symmetry_number": 2}, "Sn(SiHCl2)Cl3": {"spin": "singlet", "reacting_bonds": ["Sn–Si 2.53 Å, order 0.84"], "charges_e": ["Sn +0.43"], "dipole_D": 2.95, "symmetry_number": 1}, "HCl": {"spin": "singlet", "reacting_bonds": ["H–Cl 1.28 Å, order 0.99"], "dipole_D": 1.26, "symmetry_number": 1}}, "reaction_enthalpy_at_298_K_kJ_mol": {"ωB97M-V": 48.1, "PW6B95-D3(BJ)": 43.4, "PBE0-D3(BJ)": 37.3, "r²SCAN-D4": 45.6, "CCSD(T)": 49.0, "range": "11.7 kJ/mol, 26% of their mean size", "signs": "agree"}, "of_which_zero_point_kJ_mol": -5.6, "reaction_entropy_at_298_K_J_mol_K": 1.2, "ωB97M-V_reaction_free_energy_at_1_bar_kJ_mol": {"100 °C": 48.5, "200 °C": 49.5, "300 °C": 50.5, "400 °C": 51.5}, "paths": [{"whole_spin": "singlet", "tries": 192, "path": "The lowest found. A lower one may exist.", "stages": [{"saddle_between": "the reactants' complex and the products' complex, by descents in DFT", "imaginary_mode_cm-1": "1314i", "enthalpy_over_the_free_reactants_at_298_K_kJ_mol": {"ωB97M-V": 219.8, "PW6B95-D3(BJ)": 201.7, "PBE0-D3(BJ)": 187.5, "r²SCAN-D4": 185.5, "CCSD(T)": 219.7, "range": "34.3 kJ/mol, 17% of their mean size", "signs": "agree"}, "of_which_zero_point_kJ_mol": -7.3, "entropy_at_298_K_J_mol_K": -147.7, "parting": ["Sn–Cl 2.60 Å, order 0.58", "H–Si 1.82 Å, order 0.33"], "forming": ["Sn–Si 2.83 Å, order 0.48", "H–Cl 1.63 Å, order 0.37"], "other_bonds_between_the_two": ["Sn–H 1.99 Å, order 0.20"], "charge_on_the_first_reactants_atoms_e": -0.11, "structure_Å": "Sn 0.00 0.00 0.00; Cl -0.70 1.71 -1.34; Cl 2.48 0.49 -0.61; Cl 0.38 0.44 2.20; Cl -1.95 -1.27 0.12; Cl 2.54 -3.00 -2.00; Si 0.85 -2.52 -0.97; H -0.32 -2.86 -1.80; H 1.59 -0.86 -0.82; Cl 0.84 -3.45 0.83"}]}], "rates": {"°C": [100, 200, 300, 400], "log10_rate_constant_cm3_per_molecule_and_s": {"ωB97M-V": [-44.4, -38.1, -33.9, -30.9], "PW6B95-D3(BJ)": [-41.9, -36.1, -32.2, -29.5], "PBE0-D3(BJ)": [-39.9, -34.5, -30.9, -28.4], "r²SCAN-D4": [-39.6, -34.3, -30.7, -28.2], "CCSD(T)": [-44.4, -38.1, -33.9, -30.9], "range": [4.8, 3.8, 3.2, 2.7]}, "ωB97M-V_log10_chance_per_collision": [-34.8, -28.5, -24.4, -21.4], "ωB97M-V_limited_at_300_°C_by": "a saddle", "ωB97M-V_tunnelling_factor_at_the_highest_saddle": [4.0, 2.2, 1.7, 1.4]}, "run_times": ["search over shapes, conformers and spins, with the learned potential OrbMol-v2, 4 runs (2 to 8 atoms): 10 to 20 s each on 4 vCPUs (AMD EPYC, Intel Xeon).", "ωB97X-D3(BJ) relaxations and vibrations, and single points in four functionals, in PySCF, 2 runs (5 to 8 atoms): 148 to 650 s each on 8 vCPUs (AMD EPYC, Intel Xeon).", "ωB97X-D3(BJ) relaxations and vibrations, and single points in four functionals, in PySCF, 2 runs (2 to 5 atoms): 8 to 66 s each on 4 vCPUs (AMD EPYC).", "search for a reaction's path, with the learned potential OrbMol-v2, 2 runs (10 atoms): 162 to 431 s each on 16 vCPUs (AMD EPYC, Intel Xeon).", "ωB97X-D3(BJ) saddle search and vibrations, and single points in four functionals, in PySCF (10 atoms): 3,233 s on 16 vCPUs (AMD EPYC).", "CCSD(T) in a triple-zeta basis, and MP2 in that and a quadruple-zeta one, in PySCF (10 atoms): 2,514 s on 32 vCPUs (AMD EPYC).", "CCSD(T) in a triple-zeta basis, and MP2 in that and a quadruple-zeta one, in PySCF (5 atoms): 290 s on 8 vCPUs (AMD EPYC).", "CCSD(T) in a triple-zeta basis, and MP2 in that and a quadruple-zeta one, in PySCF, 2 runs (2 to 5 atoms): 4 to 63 s each on 4 vCPUs (AMD EPYC).", "CCSD(T) in a triple-zeta basis, and MP2 in that and a quadruple-zeta one, in PySCF (8 atoms): 1,051 s on 16 vCPUs (Intel Xeon)."]}